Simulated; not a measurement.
{"film": "amorphous In–Ga–Zn oxide (In:Ga:Zn = 2:1:3)", "defect": "one F in place of an O", "series": "F atoms in place of O in amorphous In–Ga–Zn oxide (In:Ga:Zn = 2:1:3), from site to site", "method": "Plane-wave PAW DFT in our DFT code, at the one k-point (¼, ¼, ¼) and at the film's own fixed lattice. r²SCAN found the structures, with the middle of a smooth cutoff at 330 eV in the searches and then at 540 eV. HSE06, DD-PBE0 and HISS are single points at those structures, at 510 eV. DD-PBE0 has 1/ε∞ = 0.26 of exact exchange, by the film's calculated ε∞, and HISS is a double range-separated hybrid. An even number of electrons was relaxed without spin, and then tested for a lower magnetic state in r²SCAN, but not in the hybrids. \"HSE06, relaxed\" is no single point, but has each structure converged again in HSE06. At each charge DFT relaxed starting structures about the site. Where a first round of those gave a form of the wanted sort, with an even number of electrons, a learned potential proposed more. The lowest form of that sort was taken, which needn't be the lowest in the cell. Where hops were searched, it then settled, step by step, into any lower minimum that it reaches with its charge kept, either over less than 0.2 eV or, if that minimum is no hop away, by a way no higher than its lowest hop. The film wasn't annealed about it. At +1 it's the ion F⁻ at the chosen O's site, or within 2.5 Å of it. At −1, r²SCAN searched for a form that traps two further electrons on metals, of which one lies within 4.2 Å of that site or of the ion. Where there is none, or the level (+1/−1) lies over the conduction edge, it's a shallow donor as far as this search shows, and any such trap is at most metastable. Its starts had the ion at or beside its site, so that form and level are for an ion that has had no time to diffuse away. Parting into a neutral vacancy and a distant ion is often lower, and is estimated apart, where both were calculated. That adds the vacancy's formation energy to that of the added ion that is its cell's lowest in r²SCAN, with no interaction or barrier. Charge 0 wasn't searched, since all three traps of one electron that we tested gave it to the band in a larger cell. A hop moves the defect by over 1.5 Å, or changes which anions are bonded to each other. It keeps its charge all the way, and in r²SCAN has a barrier back of at least 0.15 eV. Ways on which the charge leaves for a band weren't aimed at, and don't count. A move of under 2.5 Å counts only if the ion both loses a metal and gains one. Changing places with an O was hardly searched. A hop may only cross the void that it's in, and leaving that can take several times as much, so the lowest doesn't show how mobile it is. Its hops were aimed at places between the film's atoms. Most leave its own site vacant, though an O may move in. Those by way of a second vacancy, which may be far lower, weren't searched. A hop's barrier is r²SCAN's highest saddle over the start, with no zero-point energy or correction for images. Where it has several, those within 0.1 eV of that one were tested too, and some lower ones, as where its prefactor is large. Its rate adds the waiting time over any of them that lengthens the wait by a quarter or more in some method. An untested one may still be the slowest. A rate is along that one way, and counts no time in any minimum but the start. A hop's end may fall further. A single hop may be undone, so these aren't the activation energies of diffusion. Climbing-image nudged elastic bands (NEBs) ran towards the likeliest neighbouring minima. A saddle was sought at each hump, and any that converged was relaxed down both sides, until saddles, or NEBs with no hump, joined the two ends, or a few rounds had run. The lowest hops found are given, with each sort of end in turn. Rates are from harmonic transition-state theory with quantum modes and no thermal expansion, times Skodje and Truhlar's tunnelling factor for a parabolic barrier. A prefactor is one saddle's rate divided by exp(−barrier/kT), so it includes the zero-point energy, which the barrier leaves out. Every method's rate has r²SCAN's prefactor, in which any other mode within 15 cm⁻¹ of zero counts as 15. The modes are the whole cell's, at the lower cutoff. Structures and charges are r²SCAN's. A way that was still unjoined after a few rounds of NEBs was dropped, unless those put it under every joined hop, in which case more were run. In, Ga and Zn count as bonded to O, F or N within 2.65, 2.35 and 2.5 Å, and to Cl within 0.35 more. Two anions are bonded within 2.1 Å, or 2.3 with Cl. A metal's count of O leaves out an added O₂. Its bond to O is broken or made if it passes that length by 0.15 Å on both sides.", "film's_making": "The film is modelled by 7 cubic, periodic and stoichiometric cells of 162 atoms, with no surface and no hydrogen of their own. A learned potential cooled each from a melt, at 10 K/ps from 1,900 to 700 K, at no pressure. 3 more of this film's cells were dropped for beginning to crystallise. r²SCAN relaxed the cells to zero pressure, though a cube keeps a shear stress of about 1 GPa, and aged them: it put a vacancy (neutral, and +2) or a proton at each O, or a hydride beside each metal atom, relaxed, undid that and relaxed again, and kept any form that was over 0.04 eV lower with no O–O or metal–metal bond. A wider search can still find lower ones. A sputtered or ALD film isn't made so, and its structure may differ.", "known_errors": "At 14 sites of seven such defects in two compositions, r²SCAN's search was repeated with about twice the starts and paths. Two, of F and Cl in an O's place, found lower starts and hadn't ended. Of the others' 14 lowest barriers, eight stayed within 0.05 eV, and six fell, by 3 to 23%, so a lower hop is often missed. Converged again in cells four times as large, in r²SCAN at the lower cutoff, 13 barriers moved by 0.06 eV (root mean square; 4% of their mean), and one of them by about 20%. Another, which moves 26 atoms, didn't converge there. At the same structures, 94 r²SCAN barriers, none of them O₂'s, differed in VASP by 0.05 eV (root mean square; 4% of their mean), and the oxide ion's by 9%. Against the RPA at the same structures, 131 barriers of F, Cl, N₂ and the oxide ion differed by 8% in r²SCAN, 4% in HSE06, 5% in DD-PBE0 and 14% in HISS (root mean squares, over their mean of 1.3 eV). These defects' prefactors weren't tested, and nor was the harmonic approximation.", "lab_check": "We know of no measured barrier or rate that is surely this defect's, so these values are unchecked.", "cell": {"atoms": "In24 Ga12 Zn36 O90", "side_Å": 12.71, "film's_density_g/cm³": 6.06}, "site": "cell 5, site 88 (InZn2), an O that was chosen at random, apart from its cell's others", "charges": [{"charge": "+1", "start": {"it_is": "a fluoride ion", "its_anions": [{"atom": "F", "its_metals_(and_how_many_O_each_has)": "Zn at 2.04 Å (3 O), Zn at 2.12 Å (4 O), In at 2.19 Å (4 O)", "Bader_charge_e": -0.8}]}, "search": "36 relaxations at neighbouring places, 20 NEBs and 19 saddles, some of which may be the same", "hops": [{"hop": "F moves to another place", "its_move_Å": 3.33, "its_metals": {"kept": "In", "lost": "Zn2", "gained": "In2Zn"}, "from_its_site_at_the_start_and_the_end_Å": [0.4, 3.0], "an_O_ends_within_1_Å_of_where_it_was": false, "saddles_on_the_way": 2, "film's_change": {"furthest_move": "F by 3.33 Å", "move_over_0.5_Å": "1 F, 6 O and 1 Zn", "bonds_broken": "1 In–O and 4 Zn–O", "bonds_made": "1 In–O and 5 Zn–O"}, "saddle": {"its_unstable_mode_moves_most": "F", "its_anions": [{"atom": "F", "its_metals_(and_how_many_O_each_has)": "Zn at 1.98 Å (3 O), In at 2.10 Å (4 O)", "Bader_charge_e": -0.77}], "atoms_within_3.5_Å_of_the_moving_F_xyz": "F 0.00 0.00 0.00; Zn 0.64 -0.85 -1.67; In 0.20 -1.68 1.24; O 0.52 -2.51 -0.77; O -0.44 2.74 -0.21; O -0.05 0.04 2.78; Ga -2.16 2.10 -0.24; O -2.89 0.65 -1.16; O -0.06 0.06 -3.18; O 2.56 -0.56 -2.25; Zn -3.11 -1.31 -0.85", "imaginary_wavenumber_cm⁻¹": 63}, "end": {"it_is": "a fluoride ion", "its_anions": [{"atom": "F", "its_metals_(and_how_many_O_each_has)": "Zn at 2.14 Å (3 O), In at 2.31 Å (4 O), In at 2.43 Å (4 O), In at 2.60 Å (5 O)", "Bader_charge_e": -0.81}]}, "end_over_the_start_eV": {"r²SCAN": 1.06, "HSE06": 1.08, "DD-PBE0": 1.08, "HISS": 1.16, "HSE06, relaxed": 1.06}, "barrier_eV": {"r²SCAN": 1.6, "HSE06": 1.61, "DD-PBE0": 1.62, "HISS": 1.77, "HSE06, relaxed": 1.61}, "barrier's_range_across_methods": {"eV": 0.17, "percent_of_their_mean": 10}, "zero-point_change_eV": -0.02, "other_saddles_that_slow_it": [{"over_r²SCAN's_highest_eV": {"r²SCAN": -0.02, "HSE06": 0.01, "DD-PBE0": 0.01, "HISS": -0.04}, "imaginary_wavenumber_cm⁻¹": 80, "zero-point_change_eV": 0.0, "prefactor_THz": {"100 °C": 2.5, "250 °C": 2.7, "400 °C": 2.8}}], "rates": {"100 °C": {"prefactor_THz": 4.0, "log10_of_the_rate_per_second": {"r²SCAN": -9.3, "HSE06": -9.7, "DD-PBE0": -9.7, "HISS": -11.4, "HSE06, relaxed": -9.7}, "range_in_decades": 2.1}, "250 °C": {"prefactor_THz": 3.7, "log10_of_the_rate_per_second": {"r²SCAN": -3.1, "HSE06": -3.4, "DD-PBE0": -3.4, "HISS": -4.6, "HSE06, relaxed": -3.4}, "range_in_decades": 1.5}, "400 °C": {"prefactor_THz": 3.5, "log10_of_the_rate_per_second": {"r²SCAN": 0.3, "HSE06": 0.1, "DD-PBE0": 0.0, "HISS": -0.9, "HSE06, relaxed": 0.1}, "range_in_decades": 1.2}}, "notes": ["Its rates count the other saddle given too, while the barrier and the prefactor beside them are those of r²SCAN's highest alone. A height over it is from single points at both saddles, as the search left them, with spin tested only at a narrow gap. Relaxed HSE06 takes HSE06's."]}], "barriers_of_the_other_hops_that_were_found,_in_r²SCAN_at_the_lower_cutoff_eV": [2.26, 2.36, 2.62, 2.64], "notes": ["While its hops were searched, it settled 0.11 eV under the first search's lowest form, in r²SCAN, and they start from there.", "r²SCAN's search also met a minimum 0.10 eV under the start, with the defect 3.3 Å away and 5 of the atoms moved by over 0.5 Å."]}], "note_on_the_runs": "A run of rough relaxations has up to four, with the time of all and the steps of the longest.", "run_times": ["rough r²SCAN relaxations of a search, in our DFT code, 10 runs (162 atoms): 453 to 941 s each on 4 vCPUs (AMD EPYC, AMD EPYC 9755, Intel Xeon).", "rough r²SCAN bands, with their saddles and descents, in our DFT code, 20 runs (162 atoms): 230 to 4,525 s each on 4 vCPUs (AMD EPYC, AMD EPYC 9755, Intel Xeon).", "r²SCAN saddle search and single point, in our DFT code (162 atoms): 243 s on 8 vCPUs (AMD EPYC 9755).", "single points in HSE06, DD-PBE0, HISS, with the search for lower states, in our DFT code, 2 runs (162 atoms): 40 to 42 s each on one H100.", "HSE06 saddle search and single point, in our DFT code (162 atoms): 33 s on one H100.", "r²SCAN relaxation and single point, in our DFT code (162 atoms): 259 s on 8 vCPUs (AMD EPYC 9755).", "HSE06 relaxation and single point, in our DFT code (162 atoms): 23 s on one H100.", "the whole cell's rough r²SCAN force constants, by finite differences, in our DFT code, 3 runs (162 atoms): 183 to 206 s each on one H100.", "single points in r²SCAN, HSE06, DD-PBE0, HISS, with the search for lower states, in our DFT code, 2 runs (162 atoms): 41 to 50 s each on one H100."]}